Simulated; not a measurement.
{"formula": "Ta5GaSi2", "space_group": "I4/mcm", "property": "Bader charges", "method": {"name": "r²SCAN, with Bader's analysis of the density", "program": "our DFT code", "known_error": "In our tests on over 100 crystals, our DFT code's and VASP's mean charges of an element differed by 0.01 e in the median, and by about 0.3 e at most, in perchlorates, where our DFT code's match a calculation with all the electrons."}, "notes": ["A Bader charge is not an oxidation state: in a salt it's usually smaller, and in an alloy it also counts how the atoms share the space.", "Our own script averages the atoms' charges, and gives any maximum of the density on a bond between two like atoms of a non-metal or metalloid to those atoms.", "Electrons between the atoms, as in an electride, count as an atom's unless the density has a maximum there.", "The values leave out spin–orbit coupling."], "structure": {"cell": {"a": 6.576, "c": 11.896}, "sites": [["Ta", "4c", 0, 0, 0], ["Ta", "16l", 0.1641, 0.6641, 0.1487], ["Ga", "4a", 0, 0, 0.25], ["Si", "8h", 0.3702, 0.8702, 0]], "relaxed_in": "r²SCAN", "starting_structure": "a guess, made by putting other elements into another crystal's structure, and relaxing or resizing it with learned potentials"}, "values": {"mean_charges_e": {"Ta": 0.72, "Ga": -1.04, "Si": -1.28}, "mean_basin_volumes_Å3": {"Ta": 15.9, "Ga": 17.0, "Si": 16.0}}, "ground_state": {"method": "r²SCAN", "program": "our DFT code", "energy_above_hull_meV_per_atom": 0, "magnetic_order": "none"}, "notes_on_the_results": {"notes": ["The remaining notes are on the crystal's structure and ground state.", "Spin–orbit coupling takes the ground state's density of states at the Fermi level from 0.20 to 0.15 per eV per atom."]}, "run_times": {"this_property": ["Our DFT code, r²SCAN single point with Bader charges (16 atoms, 432 k-points): 21 s on 16 vCPUs (AMD EPYC)."]}}